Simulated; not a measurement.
{"formula": "RaNi2S4", "space_group": "P2_1/m", "property": "Bader charges", "method": {"name": "r²SCAN, with Bader's analysis of the density", "program": "our DFT code", "known_error": "In our tests on over 100 crystals, our DFT code's and VASP's mean charges of an element differed by 0.01 e in the median, and by about 0.3 e at most, in perchlorates, where our DFT code's match a calculation with all the electrons."}, "notes": ["Sites are numbered by element in the order of the structure's list, and are given only where an element's atoms differ by 0.05 e or more.", "A Bader charge is not an oxidation state: in a salt it's usually smaller, and in an alloy it also counts how the atoms share the space.", "Our own script averages the atoms' charges, and gives any maximum of the density on a bond between two like atoms of a non-metal or metalloid to those atoms.", "The values leave out spin–orbit coupling.", "The remaining notes are on the crystal's structure and ground state.", "Nearly all the compounds of Ra from which the hull is built are copies of like elements' compounds, so a missing competing phase is likelier than usual."], "values": {"mean_charges_e": {"Ra": 1.53, "Ni": 0.52, "S": -0.64}, "charges_of_unlike_sites_e": {"Ni1": 0.48, "Ni2": 0.56, "S1": -0.4, "S2": -0.72, "S3": -0.73}, "mean_basin_volumes_Å3": {"Ra": 29.3, "Ni": 13.8, "S": 22.7}}, "structure": {"cell": {"a": 6.602, "b": 6.58, "c": 7.232, "beta": 109.94}, "sites": [["Ra", "2e", 0.2759, 0.25, 0.4893], ["Ni", "2a", 0, 0, 0], ["Ni", "2e", 0.5108, 0.25, 0.008], ["S", "2e", 0.0192, 0.25, 0.8028], ["S", "2e", 0.7861, 0.25, 0.518], ["S", "4f", 0.3568, 0.0024, 0.1152]], "relaxed_in": "r²SCAN", "starting_structure": "a guess, made by putting other elements into another crystal's structure, with its cell estimated from like compounds, by learned potentials and a fit to DFT's volumes"}, "ground_state": {"method": "r²SCAN", "program": "our DFT code", "energy_above_hull_meV_per_atom": 24, "magnetic_order": "none"}, "notes_on_the_results": {"notes": ["The remaining notes are on the crystal's structure and ground state.", "At its size, the gap in r²SCAN is typically 20 to 40% too narrow, by our tests, and can be under half the real one."]}, "run_times": {"this_property": ["Our DFT code, r²SCAN single point with Bader charges (14 atoms, 150 k-points): 33 s on 16 vCPUs (Intel Xeon)."]}}